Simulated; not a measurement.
{"material": "R-3 NiTiO₃(0001) on Pnma Ca₂Si(100)", "family": "junctions of semiconductors and insulators", "design": {"substrate": "Ca2Si", "film": "NiTiO3", "fit": 1}, "method": "One abrupt interface between two stoichiometric slabs in vacuum, at 0 K, with the film strained to the substrate. Indices are on the axes of each space group's standard setting. Each crystal was relaxed beforehand in r²SCAN+rVV10 in VASP. The learned potential PET-MAD ranked its faces and endings, and with D3 chose the arrangement, and but for magnetic metals and some other magnets set the film's thinning and inner displacements and each slab's far face, which DFT holds as they are. r²SCAN+rVV10 in our DFT code (PAW, 480 eV, dipole correction) relaxed up to 6 Å on each side of the interface, and the same atoms of each slab alone, for up to three pairs of endings. The values are those of the pair with the highest work of separation less the cost of its two cuts, which is the potential's less what the bare slabs gain in DFT. Band edges are those of the unstrained bulk crystals in HSE06, plus any spin–orbit shift from r²SCAN in VASP, lined up by the atoms' potentials in each slab's middle, and followed to the interface along any field there.", "check_against_measurements": {"summary": "The valence offsets were compared with published measurements on 103 pairs, whatever face was measured, and the conduction offsets on 40, many of them derived from measured gaps. They were 0.91 and 0.93 eV off (root mean square). Half of the valence offsets were within 0.38 eV, but 19 missed by over 1 eV, and the worst by 3.9 eV. Sorted afterwards, those with a face that is said to be made neutral by a partly filled plane, or with a warning of a field, did no better than predicting no change, and those with a gap of over 6 eV were about 1.2 eV off. The work and the dipole are unchecked. About a fifth of the library was added after this comparison: most of its magnets, ordered alloys and semimetals, every crystal of over 24 atoms, and those with Pr, Nd or a noble gas.", "properties": {"valence offset": {"bar": "missed, with a mean error in a change of 0.92 eV, against a bar of 0.35 and 1.76 for predicting no change", "least_change_taken_as_resolved": "0.95 eV"}, "conduction offset": {"bar": "missed, with a mean error in a change of 0.70 eV, against a bar of 0.35 and 1.42 for predicting no change", "least_change_taken_as_resolved": "0.95 eV"}}}, "known_limit": "Our DFT code often warns that a k-mesh, which is shifted off Γ, lacks the crystal's symmetry. For 107 bulk crystals with that warning, the HSE06 gaps were within 0.1 eV of VASP's. Its effect on the slabs is untested.", "warnings": ["HSE06 can miss a magnet's gap by over 1 eV. It makes those of iron(III)'s and chromium(III)'s oxides too wide, and those of manganese(II)'s compounds too narrow.", "Nothing tests how far the two crystals would react in time, or whether this interface could be grown. Other faces, endings or oxygen contents can give very different values."], "caution": "Some of these results are doubtful; see the notes after them.", "substrate": {"formula": "Ca2Si", "space_group": "Pnma", "lattice_lengths_A": [7.59, 4.809, 8.998], "face": "(100)", "cells_in_the_ending": 1, "outer_planes_before_relaxing": "Ca, Ca at 1.0 Å, Si₂ at 1.8 Å, Ca at 2.5 Å (the cut goes through a plane of Ca₂, and leaves it partly filled, with Ca)", "on_the_relaxed_bare_face": "each element's outermost atom lies at a depth of 0.0 Å for Ca and 1.1 Å for Si", "hse06_gap_eV": 0.68, "r2scan_rvv10_gap_without_spin_orbit_coupling_eV": 0.5, "spin_orbit_coupling_included": false, "bare_ionisation_energy_eV": 2.45, "bare_electron_affinity_eV": 1.78}, "film": {"formula": "NiTiO3", "space_group": "R-3", "lattice_lengths_A": [5.018, 5.018, 13.658], "face": "(0001)", "cells_in_the_ending": 1, "outer_planes_before_relaxing": "Ni, O₃ at 0.9 Å, Ti at 1.7 Å, Ti at 2.4 Å", "on_the_relaxed_bare_face": "each element's outermost atom lies at a depth of 0.0 Å for Ni, 0.5 Å for O and 1.3 Å for Ti", "note": "The lattice lengths are the unstrained crystal's, and the bare levels the strained film's.", "hse06_gap_eV": 4.17, "r2scan_rvv10_gap_without_spin_orbit_coupling_eV": 2.34, "spin_orbit_coupling_included": false, "bare_ionisation_energy_eV": 6.51, "bare_electron_affinity_eV": 2.35}, "fit": "2 cells of NiTiO₃(0001) on 1 of Ca₂Si(100), with [2-1-10] along [010], in 43.3 Å² and 116 atoms; the film is strained by +3.5% and −4.2% in the plane and +0.7% along its normal", "values": {"valence_offset_eV": -2.6, "conduction_offset_eV": 0.89, "work_of_separation_J_per_m2": 2.65, "shortest_distance_across_A": 2.21, "interface_dipole_eV": 1.46, "alignment": "straddling (type I), with the lower conduction edge in Ca₂Si and the higher valence edge in Ca₂Si"}, "standard_errors": {}, "definitions": {"valence_offset_eV": "The film's valence edge less the substrate's.", "conduction_offset_eV": "The film's conduction edge less the substrate's.", "work_of_separation_J_per_m2": "The energy to part the interface into two relaxed slabs, with the film still strained.", "shortest_distance_across_A": "The shortest distance between an atom of the substrate and one of the film.", "interface_dipole_eV": "How far joining raises the film's levels against the substrate's, from where a common vacuum level puts them."}, "search": ["the learned potential PET-MAD, with D3's dispersion, relaxed 32 placings, and has a work of separation of 2.17 J/m² for this one", "Ca₂Si ends, before relaxing and in one cell of its face, in Ca, Ca at 1.0 Å, Si₂ at 1.8 Å, Ca at 2.5 Å (the cut goes through a plane of Ca₂, and leaves it partly filled, with Ca)", "NiTiO₃ ends, before relaxing and in one cell of its face, in Ni, O₃ at 0.9 Å, Ti at 1.7 Å, Ti at 2.4 Å", "the potential has no spin, and was given Mg in place of Ni"], "other_endings": [], "bonding": "shortest distance across 2.21 Å (O–Ca, the film's atom first); contacts within 1.17 times their covalent radii and 0.7 Å of both atoms' shortest: O–Ca 13.9 per nm² at 2.21–2.62 Å, Ni–Si 4.6 per nm² at 2.29–2.31 Å, Ni–Ca 2.3 per nm² at 2.87 Å, Ti–Ca 2.3 per nm² at 2.90 Å", "magnetism": ["bulk NiTiO₃ is antiferromagnetic, with 1.6 µB on Ni, which came lowest from 8 collinear starts in VASP's r²SCAN before it was relaxed, by 3 meV for each magnetic atom; longer and non-collinear orders weren't tried, and the real crystal's may differ", "in our DFT code's spheres, which differ from VASP's, its magnetic atoms nearest the interface have 1.3 to 1.4 µB on Ni, against 1.5 µB on Ni at the bare face; inside the slab they have 1.6 µB on Ni", "NiTiO₃'s cells are counted as magnetic ones, and its slab's moments needn't cancel", "with spins started as in the bulk, the joined cell has 0.0 µB, and its parts 0.0"], "moments_of_the_structures_atoms_bohr_magnetons": [0.0, 0.0, 0.0, 0.0, 0.0, 0.0, 0.0, 0.0, 0.0, 0.0, 0.0, 0.0, 0.0, 0.0, 0.0, 0.0, 0.0, 0.0, 0.0, 0.0, 0.0, 0.0, 0.0, 0.0, 0.0, 0.0, 0.03, 0.02, 0.01, 0.03, 0.04, 0.05, 0.06, 0.07, -0.01, -0.0, 1.54, 0.08, 0.08, 0.07, 0.01, -0.04, -0.07, -0.07, -0.07, -1.62, -1.62, -0.07, -0.07, -0.07, -0.04, 0.04, 0.08, 0.07, 0.07, 1.61, 1.61, 0.07, 0.07, 0.07, 0.04, -0.04, -0.07, -0.07, -0.07, -1.61, -1.61, -0.08, -0.07, -0.07, -0.03, 0.0, 0.03, 0.03, 0.03, 1.35, 1.54, 0.08, 0.08, 0.07, 0.01, -0.04, -0.07, -0.07, -0.07, -1.62, -1.62, -0.07, -0.07, -0.07, -0.04, 0.04, 0.08, 0.07, 0.07, 1.61, 1.61, 0.07, 0.07, 0.07, 0.04, -0.04, -0.07, -0.07, -0.07, -1.61, -1.61, -0.08, -0.07, -0.07, -0.05, -0.01, 0.02, 0.04, 0.03, 1.33], "structure": {"cell_A": [[4.809, 0.0, 0.0], [0.0, 8.998, 0.0], [0.0, 0.0, 53.76]], "symbols": "Ca Ca Si Si Ca Ca Ca Ca Si Si Ca Ca Ca Ca Si Si Ca Ca Ca Ca Si Si Ca Ca Ca Ca Si Si Ca Ca Ca Ca Si Si Ca Ca Ni O O O Ti Ti O O O Ni Ni O O O Ti Ti O O O Ni Ni O O O Ti Ti O O O Ni Ni O O O Ti Ti O O O Ni Ni O O O Ti Ti O O O Ni Ni O O O Ti Ti O O O Ni Ni O O O Ti Ti O O O Ni Ni O O O Ti Ti O O O Ni", "substrate_atoms": 36, "positions_from_the_learned_potential_A": [[1.2, 7.29, 6.85], [1.2, 3.65, 7.33], [3.6, 5.55, 7.97], [1.2, 0.95, 8.38], [3.61, 8.47, 9.02], [3.61, 2.9, 9.91], [1.21, 6.11, 10.27], [1.2, 0.68, 11.35], [3.61, 8.06, 12.01], [1.2, 3.56, 12.06], [3.61, 5.18, 12.76], [3.61, 1.61, 13.78], [1.2, 7.39, 14.07], [1.2, 3.82, 15.1], [3.61, 5.44, 15.8], [1.2, 0.94, 15.85], [3.61, 8.32, 16.55], [3.61, 2.89, 17.58], [1.2, 6.11, 17.87], [1.2, 0.68, 18.9], [3.61, 8.06, 19.6], [1.2, 3.56, 19.65], [3.61, 5.18, 20.35], [3.61, 1.61, 21.37], [1.2, 7.39, 21.66], [1.2, 3.82, 22.69], [3.61, 5.44, 23.39], [1.2, 0.93, 23.38], [3.6, 8.32, 24.09], [3.61, 2.93, 25.16], [1.2, 6.1, 25.53], [1.19, 0.56, 26.43], [3.6, 8.04, 27.02], [1.21, 3.51, 27.15], [3.58, 5.35, 28.29], [3.59, 1.96, 28.64], [3.44, 8.25, 46.91], [2.71, 6.55, 46.51], [0.48, 8.29, 46.54], [0.2, 5.4, 46.54], [1.1, 6.77, 45.69], [1.13, 0.71, 45.19], [1.91, 5.37, 44.31], [1.82, 8.16, 44.34], [4.43, 6.63, 44.29], [3.56, 8.23, 43.36], [1.11, 6.66, 42.81], [2.78, 0.48, 41.88], [2.86, 6.75, 41.86], [0.25, 8.3, 41.9], [3.55, 5.21, 41.06], [3.56, 8.14, 40.47], [1.92, 8.36, 39.65], [4.25, 6.6, 39.66], [4.46, 0.55, 39.62], [1.17, 6.69, 38.71], [1.13, 0.66, 38.24], [0.38, 7.98, 37.3], [0.46, 5.25, 37.28], [2.65, 6.8, 37.32], [3.55, 8.21, 36.48], [1.16, 6.64, 35.88], [4.33, 6.86, 35.07], [4.25, 0.6, 35.08], [2.05, 8.04, 35.04], [3.61, 5.19, 34.23], [3.55, 8.1, 33.6], [2.78, 6.44, 32.63], [0.47, 8.17, 32.57], [0.3, 5.21, 32.64], [1.18, 6.65, 31.67], [1.19, 0.55, 31.29], [2.06, 5.31, 30.37], [1.89, 8.08, 30.46], [4.48, 6.39, 30.35], [3.7, 8.06, 29.69], [1.03, 3.75, 46.91], [0.3, 2.05, 46.51], [2.89, 3.79, 46.54], [2.61, 0.9, 46.54], [3.5, 2.27, 45.69], [3.53, 5.21, 45.19], [4.32, 0.87, 44.31], [4.23, 3.66, 44.34], [2.02, 2.13, 44.29], [1.16, 3.73, 43.36], [3.52, 2.16, 42.81], [0.38, 4.98, 41.88], [0.46, 2.25, 41.86], [2.65, 3.8, 41.9], [1.14, 0.71, 41.06], [1.16, 3.64, 40.47], [4.33, 3.87, 39.65], [1.84, 2.1, 39.66], [2.05, 5.05, 39.62], [3.58, 2.19, 38.71], [3.54, 5.15, 38.24], [2.78, 3.48, 37.3], [2.86, 0.75, 37.28], [0.25, 2.3, 37.32], [1.14, 3.71, 36.48], [3.56, 2.14, 35.88], [1.92, 2.37, 35.07], [1.84, 5.1, 35.08], [4.46, 3.55, 35.04], [1.2, 0.69, 34.2], [1.15, 3.63, 33.62], [0.38, 1.97, 32.64], [2.89, 3.68, 32.64], [2.67, 0.72, 32.68], [3.55, 2.12, 31.83], [3.59, 5.08, 31.4], [4.38, 0.77, 30.42], [4.17, 3.57, 30.34], [2.07, 1.98, 30.43], [1.23, 3.65, 29.84]], "relaxed_positions_A": [[1.2, 7.29, 6.85], [1.2, 3.65, 7.33], [3.6, 5.55, 7.97], [1.2, 0.95, 8.38], [3.61, 8.47, 9.02], [3.61, 2.9, 9.91], [1.21, 6.11, 10.27], [1.2, 0.68, 11.35], [3.61, 8.06, 12.01], [1.2, 3.56, 12.06], [3.61, 5.18, 12.76], [3.61, 1.61, 13.78], [1.2, 7.39, 14.07], [1.2, 3.82, 15.1], [3.61, 5.44, 15.8], [1.2, 0.94, 15.85], [3.61, 8.32, 16.55], [3.61, 2.89, 17.58], [1.2, 6.11, 17.87], [1.2, 0.68, 18.9], [3.61, 8.06, 19.6], [1.2, 3.56, 19.65], [3.61, 5.18, 20.35], [3.61, 1.61, 21.37], [1.2, 7.39, 21.66], [1.2, 3.82, 22.69], [3.61, 5.44, 23.39], [1.19, 0.95, 23.47], [3.6, 8.32, 24.12], [3.61, 2.93, 25.15], [1.2, 6.09, 25.58], [1.19, 0.53, 26.59], [3.59, 7.97, 27.07], [1.23, 3.51, 27.18], [3.56, 5.34, 28.53], [3.6, 1.99, 28.77], [3.44, 8.2, 46.82], [2.71, 6.49, 46.43], [0.48, 8.23, 46.45], [0.21, 5.35, 46.45], [1.1, 6.72, 45.6], [1.13, 0.65, 45.1], [1.92, 5.32, 44.22], [1.83, 8.11, 44.26], [4.43, 6.58, 44.2], [3.56, 8.18, 43.27], [1.11, 6.61, 42.73], [2.79, 0.43, 41.79], [2.87, 6.69, 41.78], [0.25, 8.25, 41.81], [3.55, 5.15, 40.97], [3.57, 8.09, 40.38], [1.93, 8.31, 39.56], [4.25, 6.54, 39.57], [4.46, 0.49, 39.54], [1.17, 6.64, 38.62], [1.13, 0.6, 38.15], [0.38, 7.93, 37.21], [0.46, 5.19, 37.19], [2.65, 6.75, 37.23], [3.55, 8.15, 36.39], [1.16, 6.59, 35.8], [4.33, 6.81, 34.98], [4.25, 0.55, 34.99], [2.06, 7.99, 34.95], [3.59, 5.14, 34.06], [3.57, 8.08, 33.56], [2.78, 6.44, 32.62], [0.49, 8.17, 32.55], [0.32, 5.21, 32.62], [1.19, 6.66, 31.59], [1.2, 0.54, 31.23], [2.04, 5.23, 30.37], [1.95, 8.07, 30.42], [4.44, 6.46, 30.37], [3.64, 8.08, 29.37], [1.03, 3.7, 46.82], [0.3, 2.0, 46.43], [2.89, 3.73, 46.45], [2.61, 0.85, 46.45], [3.5, 2.22, 45.6], [3.54, 5.15, 45.1], [4.32, 0.82, 44.22], [4.23, 3.61, 44.26], [2.02, 2.08, 44.2], [1.16, 3.68, 43.27], [3.52, 2.11, 42.73], [0.38, 4.93, 41.79], [0.46, 2.19, 41.78], [2.65, 3.75, 41.81], [1.15, 0.65, 40.97], [1.16, 3.59, 40.38], [4.33, 3.81, 39.56], [1.84, 2.05, 39.57], [2.06, 4.99, 39.54], [3.58, 2.14, 38.62], [3.54, 5.1, 38.15], [2.79, 3.43, 37.21], [2.87, 0.7, 37.19], [0.25, 2.25, 37.23], [1.15, 3.65, 36.39], [3.57, 2.09, 35.8], [1.93, 2.31, 34.98], [1.84, 5.04, 34.99], [4.46, 3.49, 34.95], [1.18, 0.62, 34.02], [1.15, 3.61, 33.58], [0.4, 1.96, 32.63], [2.9, 3.68, 32.65], [2.69, 0.69, 32.65], [3.56, 2.12, 31.82], [3.61, 5.07, 31.41], [4.37, 0.73, 30.42], [4.24, 3.59, 30.35], [2.05, 2.03, 30.43], [1.22, 3.63, 29.47]], "largest_force_eV_per_A": 0.067}, "notes_on_the_results": {"warnings": ["Ca₂Si's bare levels, and so the dipole, are those of its partly filled plane, and may be far from a real surface's. So may the line-up, where the crystals hardly bond."]}, "run_times": ["structure search with the learned potential PET-MAD and D3 (116 atoms): 289 s on 16 vCPUs (AMD EPYC).", "r²SCAN+rVV10 potentials and edges of a bulk crystal in our DFT code, 2 runs (12 to 20 atoms): 7 to 50 s each on 16 vCPUs (AMD EPYC, Intel Xeon).", "HSE06 band edges of a bulk crystal in our DFT code (12 atoms): 19 s on 16 vCPUs (Intel Xeon).", "HSE06 band edges of a bulk crystal in our DFT code (20 atoms): 26 s on 60 vCPUs (Intel Xeon).", "r²SCAN+rVV10 relaxation of a slab in our DFT code, 4 runs (36 to 116 atoms): 40 to 3,958 s each on 16 vCPUs (Intel Xeon).", "r²SCAN+rVV10 single point of a slab in our DFT code (116 atoms): 349 s on 60 vCPUs (Intel Xeon).", "r²SCAN+rVV10 single point of a slab in our DFT code, 2 runs (36 to 80 atoms): 97 to 348 s each on 16 vCPUs (Intel Xeon)."]}